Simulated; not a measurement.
{"property": "wetting of a surface by a metal: the energies of its first pseudomorphic layers", "metal": "Ti", "substrate": "Pd(100)", "series": ["Whole layers on Pd(100), by the metal", "Whole layers of Ti, by the substrate"], "slab": "The slab was cut from the bulk crystal, and its lowest 2 atoms are held. Its cell has 9 atoms.", "method": "Plane-wave PAW DFT, with a dipole correction, a 17×17 k-mesh and 0.15 eV of Gaussian smearing, from which the energies are extrapolated to none. r²SCAN+rVV10 (cutoff 450 eV) chose the structures. PBEsol (420 eV), rev-vdW-DF2 (420 eV) and RPBE (420 eV) relaxed those again wherever they give a value, with no wider search. Each of these has its own lattice constant. In the DFT code each final energy had a search for lower electronic states with collinear spins, which doesn't try every magnetic order. There is no spin–orbit, zero-point or thermal term, and no vibrations were calculated. The free atom is in each method's lowest state, which needn't be the real atom's.", "search": "Each layer has one atom in the face's smallest cell. It was relaxed from each deep hollow of the best stack so far. Each method then relaxed the best again from a shifted start with no symmetry, while the other places may be saddles. The buried layer began as the first, with its atom and the substrate's top one swapped. The face's smallest cell allows nothing with a longer period, such as a slightly denser or looser layer, a dislocation, a ripple, or an alloy or antiferromagnetic order within a layer, any of which could lie lower. The clean face is unreconstructed too, which favours wetting where the real one reconstructs.", "definitions": "A layer's energy is the best stack's with it less the best without it, for each atom, over the unstrained bulk metal. If the first is negative, a whole layer is lower than large islands on this bare surface, so the metal wets it in equilibrium. If it's positive, this pseudomorphic layer alone doesn't wet.", "known_errors": "This method missed our own mark against measurements. In r²SCAN+rVV10 the first layer's sign gave the observed growth in 29 of 35 pairs, and wrongly said 'wets' in 1 and 'does not wet' in 5, while guessing that metals alone are wetted gets 29. Most of the latter misses are cobalt's. Real growth needn't be in equilibrium, and no nitride or carbide was among those pairs. On twelve of their own faces, metals' layers, which should be zero, were within 0.04 eV of it (about 1% of their cohesive energies). The smallest cell can hold a layer that isn't stable. Growing a stack layer by layer can miss a lower one. ", "doubts": ["Some of these results are doubtful; see the notes after them."], "layers'_energies_over_the_bulk_metal_eV": {"layer 1": {"r²SCAN+rVV10": -0.54, "PBEsol": -0.49, "rev-vdW-DF2": -0.44, "RPBE": -0.3}, "layer 2": {"r²SCAN+rVV10": -0.27, "PBEsol": -0.31, "rev-vdW-DF2": -0.34, "RPBE": -0.33}, "layer 3": {"r²SCAN+rVV10": 0.11, "PBEsol": 0.09, "rev-vdW-DF2": 0.09, "RPBE": 0.12}}, "agreement_on_the_sign": {"layer 1": "all 4 methods agree", "layer 2": "all 4 methods agree", "layer 3": "all 4 methods agree"}, "first_layer's_change_of_the_surface_energy_J_per_m2": {"r²SCAN+rVV10": -1.14, "PBEsol": -1.04, "rev-vdW-DF2": -0.93, "RPBE": -0.61}, "first_layer's_binding_against_free_atoms_eV": {"r²SCAN+rVV10": 5.41, "PBEsol": 6.31, "rev-vdW-DF2": 5.83, "RPBE": 5.12}, "first_layer_buried_under_the_substrate's_top_layer_over_lying_on_it_eV": {"r²SCAN+rVV10": -1.31, "PBEsol": -1.41, "rev-vdW-DF2": -1.43, "RPBE": -1.45}, "free_atom's_unpaired_electrons": {"r²SCAN+rVV10": 4.0, "PBEsol": 4.0, "rev-vdW-DF2": 3.5, "RPBE": 3.7}, "bulk_metal_cohesive_energy_eV": {"r²SCAN+rVV10": 4.87, "PBEsol": 5.82, "rev-vdW-DF2": 5.38, "RPBE": 4.81}, "in_r²SCAN+rVV10": {"surface_cell_ang": [[2.751, 0.0], [0.0, 2.751]], "bulk_metal": "hcp, with a = 2.928 Å and c = 4.625 Å", "principal_strains_of_the_layers_percent": {"against fcc (100) at the same volume per atom": [-5.0, -5.0]}, "clean_slab": {"work_function_eV": 5.13}, "with 1 layer": {"neighbours_beneath_from_the_first_layer_up": ["4 Pd at 2.65 Å, and straight above Pd at a depth of 3.84 Å"], "bader_charges_from_the_first_layer_up_e": [0.76], "Hirshfeld_moments_from_the_first_layer_up_muB": [1.72], "top_layer's_d_band_centre_within_-10_to_8_eV_of_the_Fermi_level_eV": 0.87, "work_function_eV": 3.86, "atoms_ang": ["Pd 0.000 0.000 2.000", "Pd 1.376 1.376 3.945", "Pd 0.000 0.000 5.886", "Pd 1.376 1.376 7.842", "Pd 0.000 0.000 9.795", "Pd 1.376 1.376 11.743", "Pd 0.000 0.000 13.690", "Pd 1.376 1.376 15.650", "Pd 0.000 0.000 17.692", "Ti 1.376 1.376 19.490"]}, "with 2 layers": {"neighbours_beneath_from_the_first_layer_up": ["4 Pd at 2.72 Å, and straight above Pd at a depth of 3.93 Å", "4 Ti at 2.79 Å, and straight above Pd at a depth of 3.90 Å"], "Hirshfeld_moments_from_the_first_layer_up_muB": [-0.38, 0.97], "top_layer's_d_band_centre_within_-10_to_8_eV_of_the_Fermi_level_eV": 1.41, "work_function_eV": 4.25, "atoms_ang": ["Pd 0.000 0.000 2.000", "Pd 1.376 1.376 3.945", "Pd 0.000 0.000 5.884", "Pd 1.376 1.376 7.837", "Pd 0.001 0.001 9.790", "Pd 1.377 1.377 11.738", "Pd 0.002 0.002 13.680", "Pd 1.377 1.377 15.637", "Pd 0.002 0.002 17.667", "Ti 1.378 1.378 19.571", "Ti 2.753 2.753 21.570"]}, "with 3 layers": {"neighbours_beneath_from_the_first_layer_up": ["4 Pd at 2.70 Å, and straight above Pd at a depth of 3.90 Å", "4 Ti at 3.05 Å, and straight above Pd at a depth of 4.23 Å", "1 Ti at 2.83 Å and 3 Ti at 2.84 Å, and straight above Ti at a depth of 4.41 Å"], "Hirshfeld_moments_from_the_first_layer_up_muB": [-0.75, 0.43, -1.2], "top_layer's_d_band_centre_within_-10_to_8_eV_of_the_Fermi_level_eV": 1.29, "work_function_eV": 4.16, "atoms_ang": ["Pd 0.000 0.000 2.000", "Pd 1.376 1.376 3.945", "Pd 0.000 0.000 5.885", "Pd 1.376 1.376 7.840", "Pd 0.000 0.000 9.793", "Pd 1.376 1.376 11.741", "Pd 0.000 0.000 13.684", "Pd 1.376 1.376 15.648", "Pd 0.000 0.000 17.672", "Ti 1.376 1.376 19.548", "Ti 2.751 2.751 21.898", "Ti 4.126 4.126 23.960"]}, "with the buried layer": {"top_atoms_ang": ["Pd 0.000 0.000 13.703", "Pd 1.376 1.376 15.734", "Ti 0.000 0.000 17.585", "Pd 1.376 1.376 19.409"]}}, "notes_on_the_results": {"doubts": ["The program questioned the state or energy of the stack of 3 in RPBE (unconfirmed_state), the buried layer in RPBE (unconfirmed_state) and the clean slab in RPBE (unconfirmed_state).", "The clean slab is magnetic in r²SCAN+rVV10 and RPBE, which may be an artefact, and the energies there include whatever of that magnetism the metal quenches."]}, "run_times": ["r²SCAN+rVV10 relaxation of a bulk metal in the DFT code, 2 runs (1 to 2 atoms): 9 to 12 s each on 8 vCPUs (AMD EPYC).", "r²SCAN+rVV10 relaxation of a clean slab (9 atoms): 262 s on 16 vCPUs (AMD EPYC).", "r²SCAN+rVV10 relaxation of whole layers, with the search for lower states, in the DFT code, 7 runs (10 to 12 atoms): 217 to 725 s each on 8 vCPUs (AMD EPYC).", "r²SCAN+rVV10 relaxation of whole layers from a shifted start, with no symmetry, in the DFT code, 8 runs (10 to 12 atoms): 145 to 582 s each on 8 vCPUs (AMD EPYC).", "PBEsol relaxation of a bulk metal in the DFT code, 2 runs (1 to 2 atoms): 7 to 9 s each on 8 vCPUs (AMD EPYC).", "PBEsol relaxation of a clean slab (9 atoms): 21 s on 16 vCPUs (AMD EPYC).", "PBEsol relaxation of whole layers, with the search for lower states, in the DFT code, 4 runs (10 to 12 atoms): 139 to 288 s each on 8 vCPUs (AMD EPYC, Intel Xeon).", "PBEsol relaxation of whole layers from a shifted start, with no symmetry, in the DFT code, 4 runs (10 to 12 atoms): 57 to 282 s each on 8 vCPUs (AMD EPYC).", "rev-vdW-DF2 relaxation of a bulk metal in the DFT code, 2 runs (1 to 2 atoms): 9 s each on 8 vCPUs (AMD EPYC).", "rev-vdW-DF2 relaxation of a clean slab (9 atoms): 27 s on 16 vCPUs (AMD EPYC).", "rev-vdW-DF2 relaxation of whole layers, with the search for lower states, in the DFT code, 4 runs (10 to 12 atoms): 122 to 435 s each on 8 vCPUs (AMD EPYC).", "rev-vdW-DF2 relaxation of whole layers from a shifted start, with no symmetry, in the DFT code, 4 runs (10 to 12 atoms): 75 to 323 s each on 8 vCPUs (AMD EPYC).", "RPBE relaxation of a bulk metal in the DFT code, 2 runs (1 to 2 atoms): 9 to 12 s each on 8 vCPUs (AMD EPYC).", "RPBE relaxation of a clean slab (9 atoms): 18 s on 16 vCPUs (AMD EPYC).", "RPBE relaxation of whole layers, with the search for lower states, in the DFT code, 4 runs (10 to 12 atoms): 126 to 468 s each on 8 vCPUs (AMD EPYC).", "RPBE relaxation of whole layers from a shifted start, with no symmetry, in the DFT code, 4 runs (10 to 12 atoms): 135 to 181 s each on 8 vCPUs (AMD EPYC).", "r²SCAN+rVV10 single point of a clean slab, with the search for lower states, in the DFT code (9 atoms): 216 s on 16 vCPUs (AMD EPYC).", "r²SCAN+rVV10 states of a free atom in the DFT code (1 atoms): 146 s on 8 vCPUs (AMD EPYC).", "PBEsol single point of a clean slab, with the search for lower states, in the DFT code (9 atoms): 96 s on 16 vCPUs (AMD EPYC).", "PBEsol states of a free atom in the DFT code (1 atoms): 24 s on 8 vCPUs (AMD EPYC).", "rev-vdW-DF2 single point of a clean slab, with the search for lower states, in the DFT code (9 atoms): 69 s on 16 vCPUs (AMD EPYC).", "rev-vdW-DF2 states of a free atom in the DFT code (1 atoms): 72 s on 8 vCPUs (AMD EPYC).", "RPBE single point of a clean slab, with the search for lower states, in the DFT code (9 atoms): 121 s on 16 vCPUs (AMD EPYC).", "RPBE states of a free atom in the DFT code (1 atoms): 65 s on 8 vCPUs (AMD EPYC)."]}